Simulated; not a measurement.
{"formula": "Mg3MnN3", "space_group": "Cmcm", "property": "lattice thermal conductivity", "of": {"temperature_K": 300}, "method": {"name": "harmonic phonons by finite displacements in r²SCAN", "program": "Our DFT code for the forces and phonopy 4.13 for the interpolation, with our own scripts for the force constants and sums", "known_error": "In our tests of r²SCAN, 11 of 136 crystals with a measured structure had an imaginary mode, and in 7 crystals whose lowest mode was at 20i to 73i cm⁻¹, VASP's lay within 9 cm⁻¹ of it."}, "notes": ["The remaining notes are on the crystal's structure and ground state.", "r²SCAN can choose the wrong magnetic order, or give one to a crystal that really has none."], "caution": "Some of these results are doubtful; see the notes after them.", "structure": {"cell": {"a": 7.752, "b": 9.628, "c": 4.32}, "sites": [["Mg", "4c", 0, 0.1055, 0.25], ["Mg", "8g", 0.2221, 0.3899, 0.25], ["Mn", "4c", 0, 0.6962, 0.25], ["N", "4c", 0, 0.8815, 0.25], ["N", "8g", 0.204, 0.617, 0.25]], "relaxed_in": "r²SCAN", "starting_structure": "a guess, made by putting other elements into another crystal's structure, and relaxing or resizing it with learned potentials"}, "values": {"conductivity_W_per_m_K": null}, "ground_state": {"method": "r²SCAN", "program": "our DFT code", "energy_above_hull_meV_per_atom": 83, "magnetic_order": "antiferromagnetic"}, "notes_on_the_results": {"notes": ["No conductivity was calculated, since the Boltzmann equation needs every phonon to be real.", "There are imaginary modes at 1 of the 6 wavevectors that were calculated. The lowest calculated mode is 46i cm⁻¹ at Γ. It has 69% of its kinetic energy on Mg and 28% on N. Mg moves furthest. So the crystal would distort at 0 K, unless zero-point motion prevents it. Heat can make such a structure stable, which harmonic phonons can't show.", "The remaining notes are on the crystal's structure and ground state.", "Learned potentials relaxed some other structures of this formula and put them higher, and DFT didn't calculate them, so one may still be lower.", "Without a U, the gap in r²SCAN of a compound with moments on an open d shell can be several times too narrow."]}, "run_times": {"this_property": ["Our DFT code, r²SCAN single point (14 atoms, 128 k-points, spin-polarised): 24 s on 4 vCPUs (AMD EPYC).", "Our DFT code, r²SCAN single point, 58 runs (spin-polarised): from 14 s (14 atoms, 128 k-points) to 38 s (28 atoms, 64 k-points) on 16 vCPUs (AMD EPYC), summing to 27 min.", "Our DFT code, PBEsol+U single point, 2 runs (14 atoms, spin-polarised): 13 s (54 k-points) and 32 s (240 k-points) on 4 vCPUs (AMD EPYC).", "Our DFT code, PBEsol+U relaxation (14 atoms, 54 k-points, spin-polarised, 5 steps): 23 s on 4 vCPUs (AMD EPYC).", "Our DFT code, PBEsol+U single point with band energies (14 atoms, 240 k-points, bands at 152 k-points, spin-polarised): 20 s on 16 vCPUs (AMD EPYC).", "Our DFT code, PBEsol+U single point with band energies (14 atoms, 240 k-points, bands at 27 k-points, spin-polarised): 36 s on 4 vCPUs (AMD EPYC).", "Our DFT code, PBEsol+U DFPT permittivity and Born charges with their ground state (14 atoms, 128 k-points, 432-point k-mesh for the density and further k-points of its own for the field's response, spin-polarised): 3.5 min on 16 vCPUs (AMD EPYC).", "phonopy, phonon spectrum and thermal properties from given force constants (14 atoms): 8 s on 4 vCPUs (Intel Xeon).", "phonopy, phonon density of states from given force constants (14 atoms): 3 s on 4 vCPUs (Intel Xeon).", "Together these used 8.4 vCPU-hours."]}}